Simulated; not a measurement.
{"formula": "Sr2SnO(PO4)2", "space_group": "C2/c", "property": "orbital make-up of the electronic states", "method": {"name": "r²SCAN, with Löwdin's projections of the states", "program": "our DFT code", "known_error": "In our tests on 61 crystals, our DFT code and VASP agreed within 0.05 eV on a centre and 1 point on a share nine times in ten, but another choice of orbitals often changes a share by 10 to 60% of itself, and typically moves a centre by 0.1 eV, or by 0.3 for an early metal's d and 0.7 for a metal's p."}, "notes": ["Our DFT code projects the states on free atoms' orbitals, made orthogonal by Löwdin's method, and our own script averages over energy, so counts and shares are approximate.", "A shell's centre is the mean energy of the middle 80% of its filled states, over all its element's atoms, and its marks are the means around their 10% and 90% points. Its count includes its share of the bonds, so a formally empty shell has one too.", "What a shell has below the lowest energy that is counted, as in the 2s bands of N, O and F, is left out, so its count can be short.", "Energies are from the valence-band top, and states are counted down to −12 eV, or −17 for Sn 5s. A shell may have gaps between its marks, so its centre is a mean and needn't be a level. Weight in a distant band can pull a mark far out, and the centre too.", "The shares of the highest filled and the lowest empty state are means over any states that are degenerate with them. Those within 0.3 eV can differ, since a flatter band nearby can outweigh that state.", "The rest of the states lies in shells that aren't named, such as most elements' outer s, or in no orbital, as between the atoms. At the lowest empty state it is so large that the named shells are a poor description. Most metals' empty p shells aren't projected on, so their neighbours' counts and shares take in part of that weight.", "The empty d shell of Sr is projected on for the shares, and not for the counts.", "The d shell of Sr is wide enough to take in part of the neighbours' states, so its weight in the filled states can be too high.", "These states are calculated without spin–orbit coupling, which would split Sn 5p.", "The remaining notes are on the crystal's structure and ground state.", "The gap in r²SCAN is typically 20 to 30% too narrow, by our tests."], "structure": {"cell": {"a": 7.436, "b": 16.054, "c": 6.966, "beta": 121.38}, "sites": [["Sr", "4e", 0, 0.1251, 0.25], ["Sr", "4e", 0, 0.5398, 0.25], ["Sn", "4c", 0.25, 0.25, 0], ["P", "4e", 0, 0.337, 0.25], ["P", "4e", 0, 0.926, 0.25], ["O", "4e", 0, 0.6973, 0.25], ["O", "8f", 0.1091, 0.1324, 0.9617], ["O", "8f", 0.1113, 0.3923, 0.4586], ["O", "8f", 0.1574, 0.2765, 0.2347], ["O", "8f", 0.1688, 0.0212, 0.7497]], "relaxed_in": "r²SCAN", "starting_structure": "a guess, made by putting other elements into another crystal's structure, and relaxing or resizing it with learned potentials"}, "values": {"filled_shells": {"Sn 5s": {"electrons_per_atom": 0.7, "centre_eV": -7.19, "lower_mark_eV": -11.7, "upper_mark_eV": -3.3}, "Sn 5p": {"electrons_per_atom": 0.9, "centre_eV": -4.75, "lower_mark_eV": -7.7, "upper_mark_eV": -1.9}, "P 3p": {"electrons_per_atom": 1.1, "centre_eV": -4.77, "lower_mark_eV": -6.4, "upper_mark_eV": -2.5}, "O 2p": {"electrons_per_atom": 5.1, "centre_eV": -2.46, "lower_mark_eV": -5.9, "upper_mark_eV": -0.4}}, "shares_within_0.3_eV_of_the_valence_band_top_percent": {"O 2p": 96, "Sr 4d": 1, "the rest": 2}, "shares_within_0.3_eV_of_the_conduction_band_bottom_percent": {"Sn 5s": 41, "O 2p": 21, "P 3p": 1, "Sr 4d": 1, "the rest": 36}, "shares_of_the_highest_filled_state_percent": {"O 2p": 98, "Sr 4d": 1, "the rest": 1}, "shares_of_the_lowest_empty_state_percent": {"Sn 5s": 38, "O 2p": 17, "P 3p": 1, "Sr 4d": 1, "the rest": 43}}, "ground_state": {"method": "r²SCAN", "program": "our DFT code", "energy_above_hull_meV_per_atom": 0, "magnetic_order": "none"}, "run_times": {"this_property": ["Our DFT code, r²SCAN single point with density of states, 2 runs (28 atoms, 5×5×5 k-mesh, 10×10×10 k-mesh for the density of states): 75 to 82 s each on 16 vCPUs (AMD EPYC).", "Of these, the runs added for the analysis of the shells (methods run: r²SCAN) used 22 vCPU-minutes.", "Of these, the runs added for the analysis of the band edges (methods run: r²SCAN) used 20 vCPU-minutes.", "A calculation may also rest on runs that weren't added for it."]}}